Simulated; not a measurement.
{"material": "amorphous Si₈₀Sr₂₀ oxynitride with 17% N", "family": "silicate, aluminate and oxynitride glasses", "design": {"Al": 0, "Mg": 0, "Sr": 20, "La": 0, "Y": 0, "Sc": 0, "Ta": 0, "Ti": 0, "nitrogen": 17}, "nominal_atomic_percent": {"Si": 30.09, "Sr": 7.52, "O": 51.78, "N": 10.61}, "method": "One small cell of this glass, which a learned potential quenched from the melt. r²SCAN in the DFT code relaxed the atoms without spin, in a cell whose volume the potential had set, and HSE06 was run on the result. A gap lies between a cell's highest filled and lowest empty levels at Γ, so tail and defect states count. The formation energy is from the elements' crystals and O₂ and N₂ molecules, with no correction. The quench is many orders of magnitude faster than any real melt's, and the glass has no hydrogen or pores, so a deposited film may be denser or lighter. This composition may crystallise, unmix or lose nitrogen when it is really melted.", "check_against_measurements": "None of these values has been checked against measurements.", "atoms_in_the_cell": {"N": 8, "O": 40, "Si": 23, "Sr": 6}, "shows_crystalline_order": false, "formation_energy_ev_per_atom": -2.629, "r2scan_gap_ev": 3.458, "hse06_gap_ev": 4.368, "relaxation": {"converged": true, "steps": 8, "energy_change_ev": -0.118, "largest_force_left_ev_per_angstrom": 0.055}, "structure_from_the_learned_potential": {"cubic_cell_side_angstrom": 10.329, "positions_angstrom": {"N": [[3.236, 0.365, 1.952], [8.186, 5.038, 1.192], [7.194, 2.341, 6.955], [10.097, 2.887, 0.508], [1.463, 5.341, 1.844], [1.255, 0.904, 3.953], [9.168, 1.279, 8.67], [7.59, 7.808, 1.13]], "O": [[4.694, 3.636, 0.359], [1.931, 3.911, 9.813], [6.318, 0.522, 2.669], [7.912, 4.37, 5.327], [9.248, 3.97, 7.593], [0.677, 0.63, 1.297], [4.102, 5.306, 3.049], [7.206, 8.337, 7.262], [2.041, 6.91, 4.002], [2.574, 0.186, 6.262], [6.142, 5.893, 9.956], [2.088, 2.739, 1.943], [2.455, 4.415, 4.659], [5.785, 3.2, 4.667], [0.965, 0.354, 9.101], [5.342, 3.877, 8.152], [7.72, 3.207, 9.579], [1.348, 6.472, 9.73], [1.498, 2.597, 6.244], [4.767, 8.659, 2.663], [3.785, 5.635, 9.04], [0.093, 4.777, 5.435], [0.099, 0.364, 6.352], [10.32, 7.894, 1.518], [8.417, 6.793, 9.131], [9.652, 8.83, 7.907], [1.968, 4.975, 7.329], [2.521, 7.927, 1.402], [5.6, 1.274, 9.019], [9.024, 10.013, 0.232], [8.013, 1.726, 4.356], [4.968, 9.416, 6.731], [8.734, 9.921, 2.726], [6.523, 9.055, 4.623], [8.972, 6.513, 6.612], [4.518, 0.405, 4.513], [5.609, 6.908, 5.622], [4.492, 1.804, 6.783], [4.32, 9.287, 10.326], [7.896, 2.232, 1.763]], "Si": [[9.08, 4.928, 6.29], [1.358, 1.101, 5.578], [10.116, 1.049, 10.266], [7.878, 1.037, 2.866], [2.525, 5.547, 3.345], [8.39, 2.685, 8.185], [1.298, 6.904, 1.026], [7.668, 6.322, 0.236], [8.608, 7.599, 7.761], [8.458, 3.459, 0.726], [3.649, 9.145, 1.438], [5.476, 9.804, 3.584], [4.154, 0.361, 6.098], [8.897, 8.833, 1.371], [1.8, 1.114, 2.39], [7.211, 2.854, 5.285], [6.063, 8.358, 6.067], [10.129, 0.083, 7.926], [5.704, 2.284, 7.81], [5.063, 4.717, 9.593], [1.481, 4.179, 5.943], [2.21, 5.282, 8.963], [1.199, 3.775, 0.996]], "Sr": [[0.681, 8.769, 3.912], [6.531, 9.507, 9.579], [4.652, 2.763, 2.568], [4.563, 4.872, 5.961], [6.208, 6.477, 3.043], [3.291, 1.239, 9.796]]}}, "structure_relaxed_by_dft": {"cubic_cell_side_angstrom": 10.329, "positions_angstrom": {"N": [[3.194, 0.361, 1.918], [8.209, 5.034, 1.178], [7.199, 2.356, 6.958], [10.106, 2.885, 0.477], [1.449, 5.331, 1.86], [1.25, 0.937, 3.959], [9.204, 1.274, 8.633], [7.593, 7.808, 1.13]], "O": [[4.728, 3.652, 0.397], [1.954, 3.908, 9.84], [6.342, 0.507, 2.631], [7.937, 4.339, 5.308], [9.236, 3.986, 7.602], [0.634, 0.617, 1.318], [4.06, 5.344, 3.076], [7.209, 8.369, 7.237], [1.971, 6.938, 4.008], [2.613, 0.226, 6.241], [6.145, 5.899, 9.977], [2.077, 2.725, 1.924], [2.448, 4.429, 4.701], [5.789, 3.203, 4.661], [0.959, 0.276, 9.132], [5.331, 3.873, 8.171], [7.721, 3.188, 9.577], [1.325, 6.458, 9.743], [1.457, 2.604, 6.279], [4.759, 8.669, 2.66], [3.783, 5.641, 9.074], [0.104, 4.818, 5.458], [0.152, 0.309, 6.343], [10.327, 7.9, 1.511], [8.391, 6.811, 9.118], [9.651, 8.809, 7.876], [1.975, 4.966, 7.365], [2.545, 7.895, 1.375], [5.611, 1.284, 9.032], [8.995, 10.014, 0.208], [8.011, 1.708, 4.348], [4.975, 9.416, 6.687], [8.762, 9.908, 2.717], [6.522, 9.036, 4.593], [8.92, 6.518, 6.577], [4.562, 0.424, 4.488], [5.644, 6.893, 5.628], [4.536, 1.808, 6.767], [4.348, 9.283, 0.012], [7.946, 2.224, 1.762]], "Si": [[9.072, 4.922, 6.293], [1.373, 1.119, 5.576], [10.117, 1.023, 10.266], [7.899, 1.03, 2.854], [2.482, 5.577, 3.369], [8.405, 2.678, 8.189], [1.297, 6.899, 1.037], [7.671, 6.314, 0.239], [8.584, 7.597, 7.743], [8.486, 3.456, 0.712], [3.638, 9.143, 1.432], [5.498, 9.809, 3.557], [4.194, 0.383, 6.067], [8.908, 8.829, 1.355], [1.767, 1.112, 2.383], [7.212, 2.839, 5.274], [6.067, 8.355, 6.043], [10.152, 0.058, 7.922], [5.72, 2.291, 7.825], [5.064, 4.723, 9.62], [1.471, 4.191, 5.98], [2.214, 5.275, 8.999], [1.191, 3.773, 1.0]], "Sr": [[0.568, 8.763, 4.027], [6.534, 9.505, 9.581], [4.597, 2.802, 2.583], [4.565, 4.884, 5.977], [6.159, 6.511, 2.997], [3.312, 1.223, 9.797]]}}, "run_times": ["a learned potential's quench at 7 K/ps in LAMMPS, 4 melts to a run, 4 runs (396 to 399 atoms): 3,064 to 3,201 s each on 4 vCPUs (AMD EPYC, Intel Xeon).", "a learned potential's quench of 6 small cells in LAMMPS (77 atoms): 163 s on 4 vCPUs (AMD EPYC).", "r²SCAN relaxation, 6 runs (75 to 77 atoms): 22 to 39 s each on 16 vCPUs (AMD EPYC, Intel Xeon).", "r²SCAN single point, 6 runs (75 to 77 atoms): 5 to 20 s each on 16 vCPUs (AMD EPYC, Intel Xeon).", "HSE06 single point, 6 runs (75 to 77 atoms): 10 to 49 s each on 16 vCPUs (AMD EPYC, Intel Xeon)."]}